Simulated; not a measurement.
{"material": "Pnma PtGe(001) on I4/mmm Sr₂ZnN₂(001)", "family": "metals on semiconductors and insulators", "design": {"substrate": "Sr2ZnN2", "film": "PtGe", "fit": 1}, "method": "One abrupt interface between two stoichiometric slabs in vacuum, at 0 K, with the film strained to the substrate. Indices are on the axes of each space group's standard setting. Each crystal was relaxed beforehand in r²SCAN+rVV10 in VASP. The learned potential PET-MAD ranked its faces and endings, and with D3 chose the arrangement, and but for magnetic metals and some other magnets set the film's thinning and inner displacements and each slab's far face, which DFT holds as they are. r²SCAN+rVV10 in our DFT code (PAW, 480 eV, dipole correction) relaxed up to 6 Å on each side of the interface, and the same atoms of each slab alone, for up to three pairs of endings. The values are those of the pair with the highest work of separation less the cost of its two cuts, which is the potential's less what the bare slabs gain in DFT. Band edges are those of the unstrained bulk crystals in HSE06, plus any spin–orbit shift from r²SCAN in VASP, lined up by the atoms' potentials in each slab's middle, and followed to the interface along any field there.", "check_against_measurements": {"summary": "The barriers were compared with published measurements on 249 pairs, whatever face was measured and with a pair's two barriers related by its measured gap, and were 0.45 eV off for electrons and 0.53 for holes (root mean square), with the largest misses on wide gaps. Their differences between two substrates under one metal beat predicting none, though for electrons only narrowly without the gaps of over 5 eV, but those between two metals on one substrate didn't: they were 0.44 eV off against 0.38, though 70% of those measured at 0.2 eV or more had the right sign. The works were compared with those of 62 pairs, mostly from liquid drops on ceramics or glass and then raised by 28% (the median by which the solid metals' calculated surface energies exceed their liquids' measured surface tensions), and were 0.76 J/m² too high on average, most of all on nitrides, SiC and diamond, and their differences were worse than predicting none (1.04 against 0.54 J/m²). The dipole is unchecked. Where two metals' barriers were calculated to differ by 0.65 eV or more, the measured difference was typically a third of that, so a ranking of metals is the calculation's, and may not hold in real contacts. The 25 electron barriers that were calculated at 0.6 eV or less, with 1.5 eV or more for holes, were 0.5 eV too low on average. About a fifth of the library was added after this comparison: most of its magnets, ordered alloys and semimetals, every crystal of over 24 atoms, and those with Pr, Nd or a noble gas. Eleven electron barriers with those metals, seven of them Cr's, were then 0.77 eV off, or 0.43 without Cr on BN, which was 2.2 eV too low. Three more were stopped unfinished.", "properties": {"electron barrier": {"bar": "missed, with an error in a change of substrate of 0.63 eV, against a bar of 0.40 and 1.31 for predicting no change", "least_change_taken_as_resolved": "0.65 eV"}, "hole barrier": {"bar": "missed, with an error in a change of substrate of 0.80 eV, against a bar of 0.40 and 1.71 for predicting no change", "least_change_taken_as_resolved": "0.8 eV"}}, "failed": {"a barrier's change between two metals on one substrate": "an error of 0.44 eV, against a bar of 0.40 and 0.38 for predicting no change", "work of separation": "an error in a change of 1.04 J/m², against a bar of 0.45 and 0.54 for predicting no change"}}, "known_limit": "Against measurements of liquid metals on crystals with a gap, this method's works of separation did worse than predicting no change. They are those of ideal, clean faces, and can be many times the measured ones, above all on diamond, SiC and nitrides. Our DFT code often warns that a k-mesh, which is shifted off Γ, lacks the crystal's symmetry. For 107 bulk crystals with that warning, the HSE06 gaps were within 0.1 eV of VASP's. Its effect on the slabs is untested.", "warnings": ["Nothing tests how far the two crystals would react in time, or whether this interface could be grown. Other faces, endings or oxygen contents can give very different values."], "caution": "Some of these results are doubtful; see the notes after them.", "substrate": {"formula": "Sr2ZnN2", "space_group": "I4/mmm", "lattice_lengths_A": [3.841, 3.841, 12.784], "face": "(001)", "cells_in_the_ending": 1, "outer_planes_before_relaxing": "SrN, Zn at 2.0 Å", "on_the_relaxed_bare_face": "each element's outermost atom lies at a depth of 0.0 Å for Sr, 0.2 Å for N and 2.1 Å for Zn", "hse06_gap_eV": 1.62, "r2scan_rvv10_gap_without_spin_orbit_coupling_eV": 1.08, "spin_orbit_coupling_included": true, "bare_ionisation_energy_eV": 2.22, "bare_electron_affinity_eV": 0.6}, "film": {"formula": "PtGe", "space_group": "Pnma", "lattice_lengths_A": [5.757, 3.713, 6.092], "face": "(001)", "cells_in_the_ending": 1, "outer_planes_before_relaxing": "Ge, Pt at 0.6 Å, Pt at 1.3 Å, Ge at 2.0 Å", "on_the_relaxed_bare_face": "each element's outermost atom lies at a depth of 0.0 Å for Ge and 0.9 Å for Pt", "note": "The lattice lengths are the unstrained crystal's, and the bare levels the strained film's.", "bare_work_function_eV": 4.76}, "fit": "2 cells of PtGe(001) on 3 of Sr₂ZnN₂(001), with [010] along [010], in 44.3 Å² and 92 atoms; the film is strained by +3.5% and +0.1% in the plane and −2.0% along its normal", "values": {"electron_barrier_eV": 0.39, "hole_barrier_eV": 1.23, "work_of_separation_J_per_m2": 1.64, "shortest_distance_across_A": 1.89, "interface_dipole_eV": 3.77}, "standard_errors": {"electron_barrier_eV": 0.06, "hole_barrier_eV": 0.06, "interface_dipole_eV": 0.06}, "definitions": {"electron_barrier_eV": "The substrate's conduction edge less the Fermi level.", "hole_barrier_eV": "The Fermi level less the substrate's valence edge.", "work_of_separation_J_per_m2": "The energy to part the interface into two relaxed slabs, with the film still strained.", "shortest_distance_across_A": "The shortest distance between an atom of the substrate and one of the film.", "interface_dipole_eV": "How far joining raises the film's levels against the substrate's, from where a common vacuum level puts them.", "standard_errors": "Rough allowances for tied endings, a field in a slab, charge in r²SCAN's bands or a semimetal's gap on the k-mesh. They aren't statistical, and leave out the method's own error."}, "search": ["the learned potential PET-MAD, with D3's dispersion, relaxed 32 placings, and has a work of separation of 1.61 J/m² for this one", "Sr₂ZnN₂ ends, before relaxing and in one cell of its face, in SrN, Zn at 2.0 Å", "PtGe ends, before relaxing and in one cell of its face, in Ge, Pt at 0.6 Å, Pt at 1.3 Å, Ge at 2.0 Å"], "other_endings": [], "bonding": "shortest distance across 1.89 Å (Ge–N, the film's atom first); contacts within 1.17 times their covalent radii and 0.7 Å of both atoms' shortest: Ge–N 4.5 per nm² at 1.89–1.94 Å, Pt–Sr 9.0 per nm² at 2.99–3.36 Å", "structure": {"cell_A": [[3.841, 0.0, 0.0], [0.0, 11.524, 0.0], [0.0, 0.0, 50.4]], "symbols": "Sr N Zn N Sr Sr N Zn N Sr Sr N Zn N Sr Sr N Zn N Sr Sr N Zn N Sr Sr N Zn N Sr Sr N Zn N Sr Sr N Zn N Sr Sr N Zn N Sr Sr N Zn N Sr Sr N Zn N Sr Sr N Zn N Sr Ge Pt Pt Ge Ge Pt Pt Ge Ge Pt Pt Ge Ge Pt Pt Ge Ge Pt Pt Ge Ge Pt Pt Ge Ge Pt Pt Ge Ge Pt Pt Ge", "substrate_atoms": 60, "positions_from_the_learned_potential_A": [[0.01, 3.84, 7.14], [1.92, 1.92, 7.43], [1.92, 1.92, 9.25], [1.92, 1.92, 11.07], [3.84, 3.84, 11.25], [1.92, 1.92, 13.6], [3.84, 3.84, 13.8], [3.84, 3.84, 15.62], [3.84, 3.84, 17.45], [1.92, 1.92, 17.64], [3.84, 3.84, 19.99], [1.92, 1.92, 20.19], [1.92, 1.92, 22.01], [1.92, 1.92, 23.84], [3.84, 3.84, 24.04], [1.92, 1.93, 26.42], [3.84, 3.84, 26.76], [0.0, 11.48, 28.43], [0.03, 0.01, 30.26], [1.92, 2.0, 30.59], [0.01, 7.68, 7.14], [1.92, 5.76, 7.43], [1.92, 5.76, 9.25], [1.92, 5.76, 11.07], [3.84, 7.68, 11.25], [1.92, 5.76, 13.6], [3.84, 7.68, 13.8], [3.84, 7.68, 15.62], [3.84, 7.68, 17.45], [1.92, 5.76, 17.64], [3.84, 7.68, 19.99], [1.92, 5.76, 20.19], [1.92, 5.76, 22.01], [1.92, 5.76, 23.84], [3.84, 7.68, 24.04], [1.92, 5.77, 26.37], [3.84, 7.67, 26.44], [0.01, 3.92, 28.57], [0.02, 3.9, 30.44], [1.98, 6.01, 30.51], [0.01, 0.0, 7.14], [1.92, 9.6, 7.43], [1.92, 9.6, 9.25], [1.92, 9.6, 11.07], [3.84, 11.52, 11.25], [1.92, 9.6, 13.6], [3.84, 11.52, 13.8], [3.84, 11.52, 15.62], [3.84, 11.52, 17.45], [1.92, 9.6, 17.64], [3.84, 11.52, 19.99], [1.92, 9.6, 20.19], [1.92, 9.6, 22.01], [1.92, 9.6, 23.84], [3.84, 11.52, 24.04], [1.92, 9.59, 26.34], [3.84, 0.01, 26.63], [0.01, 7.68, 28.23], [0.03, 7.69, 30.01], [1.93, 9.35, 30.48], [1.62, 8.02, 43.26], [3.54, 0.62, 42.55], [3.54, 9.2, 42.11], [1.62, 10.91, 41.55], [3.54, 7.43, 40.3], [1.62, 9.17, 39.73], [1.63, 6.28, 39.09], [3.54, 10.26, 38.48], [1.56, 8.02, 37.31], [3.52, 0.55, 36.77], [3.43, 9.16, 36.13], [1.56, 10.8, 35.47], [2.92, 7.85, 33.99], [0.93, 9.34, 33.4], [0.98, 6.39, 33.32], [3.77, 11.25, 32.1], [1.62, 2.26, 43.26], [3.54, 6.38, 42.55], [3.54, 3.43, 42.11], [1.62, 5.14, 41.55], [3.54, 1.67, 40.3], [1.62, 3.4, 39.73], [1.63, 0.51, 39.09], [3.54, 4.5, 38.48], [1.69, 2.3, 37.35], [3.54, 6.29, 36.71], [3.69, 3.49, 36.12], [1.65, 5.22, 35.43], [3.77, 1.72, 34.45], [1.91, 3.45, 33.65], [1.85, 0.61, 33.32], [3.84, 4.25, 32.32]], "relaxed_positions_A": [[0.01, 3.84, 7.14], [1.92, 1.92, 7.43], [1.92, 1.92, 9.25], [1.92, 1.92, 11.07], [3.84, 3.84, 11.25], [1.92, 1.92, 13.6], [3.84, 3.84, 13.8], [3.84, 3.84, 15.62], [3.84, 3.84, 17.45], [1.92, 1.92, 17.64], [3.84, 3.84, 19.99], [1.92, 1.92, 20.19], [1.92, 1.92, 22.01], [1.92, 1.92, 23.84], [3.84, 3.84, 24.04], [1.92, 1.92, 26.44], [3.84, 3.84, 26.76], [0.0, 11.47, 28.45], [0.04, -0.02, 30.28], [1.92, 1.99, 30.63], [0.01, 7.68, 7.14], [1.92, 5.76, 7.43], [1.92, 5.76, 9.25], [1.92, 5.76, 11.07], [3.84, 7.68, 11.25], [1.92, 5.76, 13.6], [3.84, 7.68, 13.8], [3.84, 7.68, 15.62], [3.84, 7.68, 17.45], [1.92, 5.76, 17.64], [3.84, 7.68, 19.99], [1.92, 5.76, 20.19], [1.92, 5.76, 22.01], [1.92, 5.76, 23.84], [3.84, 7.68, 24.04], [1.92, 5.78, 26.38], [3.84, 7.68, 26.42], [-0.0, 3.93, 28.58], [0.01, 3.89, 30.44], [1.95, 6.01, 30.53], [0.01, 0.0, 7.14], [1.92, 9.6, 7.43], [1.92, 9.6, 9.25], [1.92, 9.6, 11.07], [3.84, 11.52, 11.25], [1.92, 9.6, 13.6], [3.84, 11.52, 13.8], [3.84, 11.52, 15.62], [3.84, 11.52, 17.45], [1.92, 9.6, 17.64], [3.84, 11.52, 19.99], [1.92, 9.6, 20.19], [1.92, 9.6, 22.01], [1.92, 9.6, 23.84], [3.84, 11.52, 24.04], [1.92, 9.59, 26.35], [3.83, 0.02, 26.64], [-0.0, 7.68, 28.22], [-0.0, 7.68, 29.99], [1.9, 9.36, 30.49], [1.64, 8.02, 43.28], [3.56, 0.62, 42.57], [3.56, 9.2, 42.13], [1.64, 10.91, 41.57], [3.57, 7.44, 40.32], [1.64, 9.17, 39.75], [1.65, 6.28, 39.11], [3.57, 10.26, 38.5], [1.54, 8.03, 37.34], [3.57, 0.52, 36.81], [3.4, 9.13, 36.12], [1.57, 10.8, 35.5], [2.98, 7.82, 33.98], [0.98, 9.34, 33.42], [1.03, 6.37, 33.35], [3.76, 11.21, 32.14], [1.64, 2.26, 43.28], [3.56, 6.38, 42.57], [3.56, 3.44, 42.13], [1.64, 5.15, 41.57], [3.57, 1.68, 40.32], [1.64, 3.41, 39.75], [1.65, 0.52, 39.11], [3.57, 4.5, 38.5], [1.7, 2.31, 37.35], [3.59, 6.26, 36.75], [3.68, 3.49, 36.1], [1.69, 5.23, 35.47], [3.76, 1.72, 34.46], [1.88, 3.46, 33.65], [1.84, 0.61, 33.34], [3.81, 4.26, 32.35]], "largest_force_eV_per_A": 0.043}, "notes_on_the_results": {"warnings": ["The slab of Sr₂ZnN₂ carries a field, by which its levels are put 0.37 eV lower at the interface than in its middle. The values are less sure for that.", "Alone, the slab of Sr₂ZnN₂ has states deep in its gap, as a face that isn't fully reconstructed does. Its bare levels, the dipole and the work may therefore be far from a real surface's, and so may the line-up where the crystals hardly bond."]}, "run_times": ["structure search with the learned potential PET-MAD and D3 (92 atoms): 155 s on 16 vCPUs (AMD EPYC).", "r²SCAN+rVV10 potentials and edges of a bulk crystal in our DFT code (5 atoms): 4 s on 16 vCPUs (AMD EPYC).", "HSE06 band edges of a bulk crystal in our DFT code (5 atoms): 6 s on 16 vCPUs (AMD EPYC).", "r²SCAN+rVV10 relaxation of a slab in our DFT code (92 atoms): 1,448 s on 16 vCPUs (AMD EPYC).", "r²SCAN+rVV10 single point of a slab in our DFT code (92 atoms): 2,266 s on 16 vCPUs (Intel Xeon).", "r²SCAN+rVV10 relaxation of a slab in our DFT code, 2 runs (32 to 60 atoms): 63 to 67 s each on 16 vCPUs (AMD EPYC).", "r²SCAN+rVV10 single point of a slab in our DFT code, 2 runs (32 to 60 atoms): 42 to 81 s each on 16 vCPUs (AMD EPYC)."]}